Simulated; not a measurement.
{"formula": "CeIrPtSi2", "space_group": "P4/nmm", "property": "orbital make-up of the electronic states", "method": {"name": "r²SCAN, with Löwdin's projections of the states", "program": "our DFT code", "known_error": "In our tests on 61 crystals, our DFT code and VASP agreed within 0.05 eV on a centre and 1 point on a share nine times in ten, but another choice of orbitals often changes a share by 10 to 60% of itself, and typically moves a centre by 0.1 eV, or by 0.3 for an early metal's d and 0.7 for a metal's p."}, "notes": ["Our DFT code projects the states on free atoms' orbitals, made orthogonal by Löwdin's method, and our own script averages over energy, so counts and shares are approximate.", "A shell's centre is the mean energy of the middle 80% of its filled states, over all its element's atoms, and its marks are the means around their 10% and 90% points. Its count includes its share of the bonds, so a formally empty shell has one too.", "Energies are from the Fermi level, and states are counted down to −12 eV, or −17 for Ce 5d and Si 3p. A shell may have gaps between its marks, so its centre is a mean and needn't be a level. Weight in a distant band can pull a mark far out, and the centre too.", "Densities of states are of both spins, and are converged to about 5%, except beside narrow peaks and in dips. Those at the Fermi level are averaged over about 0.1 eV, so beside a steep edge they take in its tail.", "The rest of the states lies in shells that aren't named, such as most elements' outer s, or in no orbital, as between the atoms. Most metals' empty p shells aren't projected on, so their neighbours' counts and shares take in part of that weight.", "The d shell of Ce is wide enough to take in part of the neighbours' states, so its weight in the filled states and at the Fermi level can be too high.", "The remaining notes are on the crystal's structure and ground state.", "r²SCAN leaves the 4f electron of trivalent Ce at the Fermi level, which can make an insulator a metal. A partly filled 4f shell has several states in r²SCAN, and a calculation can end in one that is up to 0.1 eV per atom above the lowest.", "r²SCAN can give a metal moments that are too large, or that the real one lacks, and can choose the wrong order."], "values": {"filled_shells": {"Ce 5d": {"electrons_per_atom": 2.4, "centre_eV": -3.08, "lower_mark_eV": -8.3, "upper_mark_eV": -0.5}, "Ce 4f": {"electrons_per_atom": 1.1, "centre_eV": -0.57, "lower_mark_eV": -2.8, "upper_mark_eV": -0.1}, "Ir 5d": {"electrons_per_atom": 8.0, "centre_eV": -3.58, "lower_mark_eV": -6.1, "upper_mark_eV": -1.7}, "Pt 5d": {"electrons_per_atom": 8.9, "centre_eV": -4.71, "lower_mark_eV": -6.7, "upper_mark_eV": -2.5}, "Si 3p": {"electrons_per_atom": 2.7, "centre_eV": -4.19, "lower_mark_eV": -7.3, "upper_mark_eV": -0.9}}, "states_at_the_fermi_level_per_eV_per_atom": 0.44, "mean_states_per_eV_per_atom_in_ranges_from_the_fermi_level": {"−1.5 to 0 eV": 0.55, "−0.3 to 0 eV": 0.57, "0 to 0.3 eV": 0.55, "0 to 1.5 eV": 1.81}, "shares_at_the_fermi_level_percent": {"Ce 4f": 43, "Ce 5d": 19, "Si 3p": 17, "Ir 5d": 8, "Pt 5d": 6, "the rest": 7}, "states_at_the_fermi_level_per_eV_per_atom_of_its_element": {"Ce 5d": 0.42, "Ce 4f": 0.94, "Ir 5d": 0.17, "Pt 5d": 0.12, "Si 3p": 0.18}}, "structure": {"origin_choice": 2, "cell": {"a": 4.183, "c": 9.927}, "sites": [["Ce", "2c", 0.25, 0.25, 0.2537], ["Ir", "2a", 0.75, 0.25, 0], ["Pt", "2c", 0.25, 0.25, 0.6253], ["Si", "2b", 0.75, 0.25, 0.5], ["Si", "2c", 0.25, 0.25, 0.8733]], "relaxed_in": "r²SCAN", "starting_structure": "a guess, made by putting other elements into another crystal's structure, and relaxing or resizing it with learned potentials"}, "ground_state": {"method": "r²SCAN", "program": "our DFT code", "energy_above_hull_meV_per_atom": 0, "magnetic_order": "antiferromagnetic"}, "notes_on_the_results": {"notes": ["Within 1.5 eV of the Fermi level the density of states, per eV and atom and averaged over about 0.1 eV, is highest (4.51) at +1.30 eV. Within 1.5 eV of the Fermi level it is lowest (0.44) at the Fermi level.", "These states are calculated without spin–orbit coupling, which would split Ce 4f, Ir 5d and Pt 5d."]}, "run_times": {"this_property": ["Our DFT code, r²SCAN single point with density of states (20 atoms, 180 k-points, 896-point k-mesh for the density of states, spin-polarised): 3.4 min on 16 vCPUs (Intel Xeon)."]}}